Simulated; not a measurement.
{"material": "P2₁/m HfSe₃(001) on P-1 CaGe₂O₅(10-1)", "family": "junctions of semiconductors and insulators", "design": {"substrate": "CaGe2O5", "film": "HfSe3", "fit": 1}, "method": "One abrupt interface between two stoichiometric slabs in vacuum, at 0 K, with the film strained to the substrate. Indices are on the axes of each space group's standard setting. Each crystal was relaxed beforehand in r²SCAN+rVV10 in VASP. The learned potential PET-MAD ranked its faces and endings, and with D3 chose the arrangement, and but for magnetic metals and some other magnets set the film's thinning and inner displacements and each slab's far face, which DFT holds as they are. r²SCAN+rVV10 in our DFT code (PAW, 480 eV, dipole correction) relaxed up to 6 Å on each side of the interface, and the same atoms of each slab alone, for up to three pairs of endings. The values are those of the pair with the highest work of separation less the cost of its two cuts, which is the potential's less what the bare slabs gain in DFT. Band edges are those of the unstrained bulk crystals in HSE06, plus any spin–orbit shift from r²SCAN in VASP, lined up by the atoms' potentials in each slab's middle, and followed to the interface along any field there.", "check_against_measurements": {"summary": "The valence offsets were compared with published measurements on 103 pairs, whatever face was measured, and the conduction offsets on 40, many of them derived from measured gaps. They were 0.91 and 0.93 eV off (root mean square). Half of the valence offsets were within 0.38 eV, but 19 missed by over 1 eV, and the worst by 3.9 eV. Sorted afterwards, those with a face that is said to be made neutral by a partly filled plane, or with a warning of a field, did no better than predicting no change, and those with a gap of over 6 eV were about 1.2 eV off. The work and the dipole are unchecked. About a fifth of the library was added after this comparison: most of its magnets, ordered alloys and semimetals, every crystal of over 24 atoms, and those with Pr, Nd or a noble gas.", "properties": {"valence offset": {"bar": "missed, with a mean error in a change of 0.92 eV, against a bar of 0.35 and 1.76 for predicting no change", "least_change_taken_as_resolved": "0.95 eV"}, "conduction offset": {"bar": "missed, with a mean error in a change of 0.70 eV, against a bar of 0.35 and 1.42 for predicting no change", "least_change_taken_as_resolved": "0.95 eV"}}}, "warnings": ["Nothing tests how far the two crystals would react in time, or whether this interface could be grown. Other faces, endings or oxygen contents can give very different values."], "caution": "Some of these results are doubtful; see the notes after them.", "substrate": {"formula": "CaGe2O5", "space_group": "P-1", "lattice_lengths_A": [5.413, 5.526, 6.858], "face": "(10-1)", "cells_in_the_ending": 1, "outer_planes_before_relaxing": "O₂, Ca at 0.4 Å, Ge at 0.9 Å, Ca at 1.4 Å", "on_the_relaxed_bare_face": "each element's outermost atom lies at a depth of 0.0 Å for O, 0.5 Å for Ca and 0.9 Å for Ge", "hse06_gap_eV": 4.67, "r2scan_rvv10_gap_without_spin_orbit_coupling_eV": 3.48, "spin_orbit_coupling_included": true, "bare_ionisation_energy_eV": 6.64, "bare_electron_affinity_eV": 1.97}, "film": {"formula": "HfSe3", "space_group": "P2_1/m", "lattice_lengths_A": [5.377, 3.723, 9.495], "face": "(001)", "cells_in_the_ending": 1, "outer_planes_before_relaxing": "Se₂, Hf at 1.6 Å, Se at 2.6 Å", "on_the_relaxed_bare_face": "each element's outermost atom lies at a depth of 0.0 Å for Se and 1.6 Å for Hf", "note": "The lattice lengths are the unstrained crystal's, and the bare levels the strained film's.", "hse06_gap_eV": 0.83, "r2scan_rvv10_gap_without_spin_orbit_coupling_eV": 0.45, "spin_orbit_coupling_included": true, "bare_ionisation_energy_eV": 5.59, "bare_electron_affinity_eV": 4.77}, "fit": "4 cells of HfSe₃(001) on 2 of CaGe₂O₅(10-1), with [010] along [111], in 78.1 Å² and 224 atoms; the film is strained by +0.9% and −3.4% in the plane and +1.4% along its normal", "values": {"valence_offset_eV": 1.03, "conduction_offset_eV": -2.81, "work_of_separation_J_per_m2": 0.37, "shortest_distance_across_A": 2.88, "interface_dipole_eV": -0.02, "alignment": "straddling (type I), with the lower conduction edge in HfSe₃ and the higher valence edge in HfSe₃"}, "standard_errors": {}, "definitions": {"valence_offset_eV": "The film's valence edge less the substrate's.", "conduction_offset_eV": "The film's conduction edge less the substrate's.", "work_of_separation_J_per_m2": "The energy to part the interface into two relaxed slabs, with the film still strained.", "shortest_distance_across_A": "The shortest distance between an atom of the substrate and one of the film.", "interface_dipole_eV": "How far joining raises the film's levels against the substrate's, from where a common vacuum level puts them."}, "search": ["the learned potential PET-MAD, with D3's dispersion, relaxed 32 placings of 2 pairs of endings, and has a work of separation of 0.46 J/m² for this one", "CaGe₂O₅ ends, before relaxing and in one cell of its face, in O₂, Ca at 0.4 Å, Ge at 0.9 Å, Ca at 1.4 Å", "HfSe₃ ends, before relaxing and in one cell of its face, in Se₂, Hf at 1.6 Å, Se at 2.6 Å"], "other_endings": ["in the same DFT with CaGe₂O₅ ending in O₃, Ge at 0.7 Å, Ge at 1.0 Å, Ge at 1.3 Å, which ranks 0.10 J/m² behind: valence offset +3.28 eV, conduction offset −0.57 eV, dipole −0.20 eV and work of separation 0.26 J/m², with a bare ionisation energy of 9.07 eV for CaGe₂O₅ and Se–O nearest across (its joined cell's furthest atom, of O, moved 1.30 Å; less sure, for a rearranged joined cell)"], "bonding": "shortest distance across 2.88 Å (Se–O, the film's atom first); contacts within 1.17 times their covalent radii and 0.7 Å of both atoms' shortest: Se–Ca 2.6 per nm² at 3.06–3.31 Å", "structure": {"cell_A": [[2.176, 7.068, 0.0], [-11.051, 0.0, 0.0], [0.0, 0.0, 60.48]], "symbols": "O O O Ge Ge Ge O O O O O Ca Ge Ca O O O O O Ge Ge Ge O O O O O Ca Ge Ca O O O O O Ge Ge Ge O O O O O Ca Ge Ca O O O O O Ge Ge Ge O O O O O Ca Ge Ca O O O O O Ge Ge Ge O O O O O Ca Ge Ca O O O O O Ge Ge Ge O O O O O Ca Ge Ca O O O O O Ge Ge Ge O O O O O Ca Ge Ca O O O O O Ge Ge Ge O O O O O Ca Ge Ca O O Se Se Hf Se Se Hf Se Se Se Se Hf Se Se Hf Se Se Se Se Hf Se Se Hf Se Se Se Se Hf Se Se Hf Se Se Se Se Hf Se Se Hf Se Se Se Se Hf Se Se Hf Se Se Se Se Hf Se Se Hf Se Se Se Se Hf Se Se Hf Se Se Se Se Hf Se Se Hf Se Se Se Se Hf Se Se Hf Se Se Se Se Hf Se Se Hf Se Se Se Se Hf Se Se Hf Se Se", "substrate_atoms": 128, "positions_from_the_learned_potential_A": [[0.77, 5.58, 7.33], [-2.62, 1.13, 7.49], [-2.12, 5.85, 7.44], [-0.58, 6.49, 7.97], [-3.42, 5.04, 8.32], [-1.44, 2.23, 8.3], [0.04, 3.05, 8.18], [-0.8, 1.01, 9.45], [-2.72, 3.45, 8.86], [-0.8, 6.5, 9.74], [1.68, 5.49, 9.97], [-4.27, 1.93, 9.99], [0.74, 6.97, 10.75], [-2.01, 5.14, 11.27], [-2.43, 1.23, 11.52], [-5.27, 0.24, 11.59], [-3.53, 3.44, 11.99], [0.16, 5.8, 12.19], [-0.84, 3.25, 12.12], [0.55, 4.15, 12.67], [-2.29, 2.27, 12.99], [-5.13, 0.4, 13.31], [-3.73, 1.3, 13.83], [-2.58, 5.82, 13.84], [-1.04, 1.14, 13.97], [0.69, 4.28, 14.41], [-2.24, 3.32, 14.48], [-0.37, 6.53, 14.8], [-3.17, 4.64, 15.3], [-0.45, 2.76, 15.81], [1.42, 5.97, 16.12], [-1.51, 5.01, 16.19], [-1.95, 1.08, 16.64], [-3.76, 3.47, 16.76], [-4.79, 0.92, 16.78], [-3.39, 1.82, 17.29], [1.47, 7.02, 17.62], [-1.37, 5.14, 17.94], [0.04, 6.05, 18.45], [-1.0, 3.5, 18.47], [-2.81, 5.89, 18.6], [-3.25, 1.96, 19.04], [-0.65, 0.99, 19.11], [1.22, 4.21, 19.42], [-1.6, 2.29, 19.93], [-4.36, 0.4, 20.38], [-2.56, 3.58, 20.76], [0.05, 2.75, 20.8], [-3.78, 5.71, 21.25], [-2.11, 1.08, 21.3], [-1.08, 5.58, 21.37], [0.29, 6.52, 21.92], [-2.53, 4.57, 22.25], [0.21, 2.86, 22.53], [-3.89, 3.58, 23.17], [-4.58, 0.98, 22.56], [-1.22, 3.5, 23.29], [0.39, 6.69, 23.63], [-2.5, 5.58, 23.74], [-2.6, 1.74, 24.22], [-5.21, 0.22, 24.07], [-0.7, 5.38, 25.02], [-0.76, 1.27, 25.36], [-4.02, 0.26, 25.36], [-4.76, 5.58, 7.33], [-8.14, 1.13, 7.49], [-7.64, 5.85, 7.44], [-6.11, 6.49, 7.97], [-8.94, 5.04, 8.32], [-6.96, 2.23, 8.3], [-5.49, 3.05, 8.18], [-6.33, 1.01, 9.45], [-8.25, 3.45, 8.86], [-6.33, 6.5, 9.74], [-3.84, 5.49, 9.97], [-9.8, 1.93, 9.99], [-4.79, 6.97, 10.75], [-7.54, 5.14, 11.27], [-7.96, 1.23, 11.52], [-10.79, 0.24, 11.59], [-9.05, 3.44, 11.99], [-5.36, 5.8, 12.19], [-6.37, 3.25, 12.12], [-4.97, 4.15, 12.67], [-7.81, 2.27, 12.99], [-10.66, 0.4, 13.31], [-9.25, 1.3, 13.83], [-8.11, 5.82, 13.84], [-6.57, 1.14, 13.97], [-4.83, 4.28, 14.41], [-7.76, 3.32, 14.48], [-5.89, 6.53, 14.8], [-8.7, 4.64, 15.3], [-5.98, 2.76, 15.81], [-4.1, 5.97, 16.12], [-7.03, 5.01, 16.19], [-7.47, 1.08, 16.64], [-9.29, 3.47, 16.76], [-10.32, 0.92, 16.78], [-8.91, 1.82, 17.29], [-4.05, 7.02, 17.62], [-6.9, 5.14, 17.94], [-5.49, 6.05, 18.45], [-6.52, 3.5, 18.47], [-8.33, 5.89, 18.6], [-8.77, 1.96, 19.04], [-6.18, 0.99, 19.11], [-4.31, 4.21, 19.42], [-7.09, 2.35, 19.97], [-9.96, 0.49, 20.46], [-8.07, 3.67, 20.76], [-5.51, 2.77, 20.9], [1.77, 5.79, 21.29], [-7.65, 1.17, 21.43], [-6.67, 5.83, 21.5], [-5.15, 6.57, 21.89], [-8.05, 4.74, 22.26], [-5.35, 2.7, 22.71], [-9.44, 3.7, 23.13], [-10.37, 1.18, 22.88], [-6.76, 3.8, 23.19], [-4.84, 6.75, 23.65], [-8.15, 5.72, 23.89], [-8.11, 1.91, 23.98], [-10.71, 0.31, 24.48], [-6.18, 5.39, 24.87], [-5.88, 1.92, 24.37], [-9.15, 0.43, 25.31], [-0.53, 5.09, 53.14], [-3.25, 6.16, 53.15], [-4.92, 4.73, 51.53], [-2.42, 3.85, 50.52], [-4.37, 6.5, 49.55], [-1.88, 5.61, 48.54], [-3.57, 4.13, 46.91], [-1.28, 3.57, 46.91], [-4.37, 6.39, 43.6], [-2.09, 5.8, 43.61], [-3.76, 4.32, 41.98], [-1.28, 3.44, 40.97], [-3.23, 6.09, 40.0], [-0.74, 5.21, 39.0], [-2.42, 3.72, 37.36], [-5.12, 4.93, 37.36], [-3.23, 5.98, 34.05], [-0.95, 5.4, 34.07], [-2.62, 3.92, 32.43], [-5.11, 4.81, 31.42], [-2.08, 5.68, 30.46], [-4.56, 6.6, 29.46], [-1.23, 3.44, 27.73], [-3.99, 4.46, 27.81], [-6.6, 3.32, 53.14], [-9.32, 4.39, 53.15], [0.07, 2.97, 51.53], [-8.49, 2.08, 50.52], [0.61, 4.73, 49.55], [-7.95, 3.85, 48.54], [-9.64, 2.36, 46.91], [-7.35, 1.8, 46.91], [0.61, 4.62, 43.6], [-8.16, 4.04, 43.61], [-9.83, 2.55, 41.98], [-7.35, 1.67, 40.97], [-9.3, 4.33, 40.0], [-6.81, 3.44, 39.0], [-8.49, 1.95, 37.36], [-0.14, 3.16, 37.36], [-9.3, 4.22, 34.05], [-7.02, 3.63, 34.07], [-8.69, 2.15, 32.43], [-0.14, 3.03, 31.41], [-8.15, 3.91, 30.46], [0.42, 4.79, 29.45], [-7.28, 1.6, 27.77], [-10.04, 2.66, 27.83], [-1.62, 1.55, 53.14], [-4.34, 2.62, 53.15], [-6.0, 1.2, 51.53], [-3.51, 0.31, 50.52], [-5.46, 2.96, 49.55], [-2.97, 2.08, 48.54], [-4.65, 0.59, 46.91], [-2.37, 0.03, 46.91], [-5.45, 2.85, 43.6], [-3.17, 2.27, 43.61], [-4.85, 0.79, 41.98], [-0.19, 6.97, 40.97], [-4.31, 2.56, 40.0], [-1.83, 1.68, 39.0], [-3.51, 0.19, 37.36], [-6.21, 1.4, 37.36], [-4.31, 2.45, 34.05], [-2.03, 1.86, 34.07], [-3.71, 0.38, 32.43], [-6.2, 1.27, 31.45], [-3.15, 2.15, 30.44], [-5.66, 3.01, 29.47], [-0.16, 6.92, 27.83], [-5.02, 0.92, 27.96], [-5.51, 6.86, 53.14], [-10.41, 0.85, 53.15], [1.15, 6.5, 51.53], [-7.41, 5.61, 50.52], [-0.48, 1.2, 49.55], [-9.04, 0.31, 48.54], [-8.55, 5.89, 46.91], [-6.26, 5.33, 46.91], [-0.47, 1.09, 43.6], [-9.24, 0.5, 43.61], [-8.75, 6.09, 41.98], [-6.26, 5.21, 40.97], [-10.38, 0.79, 40.0], [-5.72, 6.98, 39.0], [-7.41, 5.49, 37.36], [0.95, 6.7, 37.36], [-10.38, 0.68, 34.05], [-8.1, 0.1, 34.07], [-7.61, 5.68, 32.43], [0.97, 6.58, 31.41], [-9.23, 0.39, 30.45], [-0.66, 1.27, 29.41], [-6.28, 5.15, 27.87], [-8.95, 6.18, 27.85]], "relaxed_positions_A": [[0.77, 5.58, 7.33], [-2.62, 1.13, 7.49], [-2.12, 5.85, 7.44], [-0.58, 6.49, 7.97], [-3.42, 5.04, 8.32], [-1.44, 2.23, 8.3], [0.04, 3.05, 8.18], [-0.8, 1.01, 9.45], [-2.72, 3.45, 8.86], [-0.8, 6.5, 9.74], [1.68, 5.49, 9.97], [-4.27, 1.93, 9.99], [0.74, 6.97, 10.75], [-2.01, 5.14, 11.27], [-2.43, 1.23, 11.52], [-5.27, 0.24, 11.59], [-3.53, 3.44, 11.99], [0.16, 5.8, 12.19], [-0.84, 3.25, 12.12], [0.55, 4.15, 12.67], [-2.29, 2.27, 12.99], [-5.13, 0.4, 13.31], [-3.73, 1.3, 13.83], [-2.58, 5.82, 13.84], [-1.04, 1.14, 13.97], [0.69, 4.28, 14.41], [-2.24, 3.32, 14.48], [-0.37, 6.53, 14.8], [-3.17, 4.64, 15.3], [-0.45, 2.76, 15.81], [1.42, 5.97, 16.12], [-1.51, 5.01, 16.19], [-1.95, 1.08, 16.64], [-3.76, 3.47, 16.76], [-4.79, 0.92, 16.78], [-3.39, 1.82, 17.29], [1.47, 7.02, 17.62], [-1.37, 5.14, 17.94], [0.04, 6.05, 18.45], [-1.0, 3.5, 18.47], [-2.81, 5.89, 18.6], [-3.25, 1.96, 19.04], [-0.65, 0.99, 19.11], [1.22, 4.21, 19.42], [-1.6, 2.3, 19.92], [-4.37, 0.4, 20.37], [-2.56, 3.58, 20.76], [0.06, 2.75, 20.8], [-3.79, 5.72, 21.24], [-2.1, 1.1, 21.32], [-1.09, 5.58, 21.36], [0.29, 6.52, 21.91], [-2.53, 4.58, 22.24], [0.21, 2.86, 22.52], [-3.9, 3.59, 23.17], [-4.58, 0.98, 22.57], [-1.22, 3.5, 23.3], [0.37, 6.67, 23.62], [-2.51, 5.59, 23.73], [-2.6, 1.71, 24.14], [-5.22, 0.22, 24.08], [-0.71, 5.36, 24.96], [-0.78, 1.23, 25.39], [-4.03, 0.25, 25.38], [-4.76, 5.58, 7.33], [-8.14, 1.13, 7.49], [-7.64, 5.85, 7.44], [-6.11, 6.49, 7.97], [-8.94, 5.04, 8.32], [-6.96, 2.23, 8.3], [-5.49, 3.05, 8.18], [-6.33, 1.01, 9.45], [-8.25, 3.45, 8.86], [-6.33, 6.5, 9.74], [-3.84, 5.49, 9.97], [-9.8, 1.93, 9.99], [-4.79, 6.97, 10.75], [-7.54, 5.14, 11.27], [-7.96, 1.23, 11.52], [-10.79, 0.24, 11.59], [-9.05, 3.44, 11.99], [-5.36, 5.8, 12.19], [-6.37, 3.25, 12.12], [-4.97, 4.15, 12.67], [-7.81, 2.27, 12.99], [-10.66, 0.4, 13.31], [-9.25, 1.3, 13.83], [-8.11, 5.82, 13.84], [-6.57, 1.14, 13.97], [-4.83, 4.28, 14.41], [-7.76, 3.32, 14.48], [-5.89, 6.53, 14.8], [-8.7, 4.64, 15.3], [-5.98, 2.76, 15.81], [-4.1, 5.97, 16.12], [-7.03, 5.01, 16.19], [-7.47, 1.08, 16.64], [-9.29, 3.47, 16.76], [-10.32, 0.92, 16.78], [-8.91, 1.82, 17.29], [-4.05, 7.02, 17.62], [-6.9, 5.14, 17.94], [-5.49, 6.05, 18.45], [-6.52, 3.5, 18.47], [-8.33, 5.89, 18.6], [-8.77, 1.96, 19.04], [-6.18, 0.99, 19.11], [-4.31, 4.21, 19.42], [-7.08, 2.36, 19.95], [-9.97, 0.49, 20.44], [-8.07, 3.67, 20.76], [-5.51, 2.77, 20.9], [1.77, 5.8, 21.28], [-7.64, 1.18, 21.44], [-6.68, 5.85, 21.52], [-5.15, 6.58, 21.89], [-8.06, 4.74, 22.25], [-5.35, 2.7, 22.7], [-9.44, 3.7, 23.12], [-10.38, 1.19, 22.91], [-6.76, 3.8, 23.18], [-4.84, 6.75, 23.65], [-8.16, 5.72, 23.9], [-8.11, 1.89, 23.91], [-10.69, 0.31, 24.49], [-6.17, 5.37, 24.83], [-5.89, 1.92, 24.38], [-9.13, 0.43, 25.32], [-0.51, 5.09, 53.16], [-3.23, 6.16, 53.18], [-4.9, 4.74, 51.56], [-2.4, 3.85, 50.54], [-4.35, 6.5, 49.57], [-1.86, 5.62, 48.57], [-3.55, 4.13, 46.93], [-1.26, 3.57, 46.93], [-4.35, 6.39, 43.63], [-2.07, 5.81, 43.64], [-3.75, 4.33, 42.0], [-1.26, 3.44, 41.0], [-3.21, 6.1, 40.02], [-0.72, 5.22, 39.02], [-2.41, 3.73, 37.39], [-5.11, 4.94, 37.39], [-3.21, 5.99, 34.08], [-0.93, 5.4, 34.09], [-2.61, 3.92, 32.46], [-5.1, 4.81, 31.45], [-2.06, 5.69, 30.48], [-4.55, 6.6, 29.48], [-1.23, 3.38, 27.79], [-3.97, 4.5, 27.83], [-6.58, 3.33, 53.16], [-9.3, 4.39, 53.18], [0.08, 2.97, 51.56], [-8.47, 2.08, 50.54], [0.63, 4.74, 49.57], [-7.93, 3.85, 48.57], [-9.62, 2.36, 46.93], [-7.33, 1.81, 46.93], [0.63, 4.63, 43.63], [-8.14, 4.04, 43.64], [-9.82, 2.56, 42.0], [-7.33, 1.68, 41.0], [-9.28, 4.33, 40.02], [-6.79, 3.45, 39.02], [-8.48, 1.96, 37.39], [-0.12, 3.17, 37.39], [-9.28, 4.22, 34.08], [-7.0, 3.64, 34.09], [-8.68, 2.15, 32.46], [-0.12, 3.03, 31.45], [-8.13, 3.91, 30.48], [0.43, 4.8, 29.48], [-7.25, 1.56, 27.74], [-10.02, 2.69, 27.86], [-1.6, 1.56, 53.16], [-4.32, 2.63, 53.18], [-5.99, 1.2, 51.56], [-3.49, 0.32, 50.54], [-5.44, 2.97, 49.57], [-2.95, 2.09, 48.57], [-4.63, 0.6, 46.93], [-2.35, 0.04, 46.93], [-5.44, 2.86, 43.63], [-3.16, 2.28, 43.64], [-4.83, 0.79, 42.0], [-0.17, 6.98, 41.0], [-4.3, 2.56, 40.02], [-1.81, 1.68, 39.02], [-3.49, 0.19, 37.39], [-6.19, 1.4, 37.39], [-4.3, 2.45, 34.08], [-2.02, 1.87, 34.09], [-3.69, 0.39, 32.46], [-6.19, 1.27, 31.48], [-3.14, 2.16, 30.48], [-5.65, 3.02, 29.49], [-0.14, 6.9, 27.84], [-4.98, 0.94, 28.0], [-5.49, 6.86, 53.16], [-10.39, 0.86, 53.18], [1.17, 6.5, 51.56], [-7.39, 5.62, 50.54], [-0.46, 1.2, 49.57], [-9.02, 0.32, 48.57], [-8.53, 5.9, 46.93], [-6.25, 5.34, 46.93], [-0.45, 1.09, 43.63], [-9.23, 0.51, 43.64], [-8.73, 6.09, 42.0], [-6.24, 5.21, 41.0], [-10.37, 0.8, 40.02], [-5.7, 6.98, 39.02], [-7.39, 5.49, 37.39], [0.96, 6.7, 37.39], [-10.37, 0.69, 34.08], [-8.09, 0.1, 34.09], [-7.59, 5.69, 32.46], [0.98, 6.58, 31.45], [-9.22, 0.4, 30.47], [-0.65, 1.27, 29.46], [-6.26, 5.12, 27.88], [-8.93, 6.22, 27.88]], "largest_force_eV_per_A": 0.036}, "notes_on_the_results": {"warnings": ["The joined cell has rearranged, moving an atom of O in CaGe₂O₅ by 1.3 Å, and another search could end elsewhere.", "Alone, the slab of CaGe₂O₅ has rearranged, moving an atom of O by 1.3 Å, much as in the joined cell. Its bare levels are that slab's, and the work is measured against it."]}, "run_times": ["structure search with the learned potential PET-MAD and D3 (224 atoms): 1,100 s on 16 vCPUs (AMD EPYC).", "r²SCAN+rVV10 potentials and edges of a bulk crystal in our DFT code, 2 runs (8 to 16 atoms): 6 to 7 s each on 16 vCPUs (AMD EPYC).", "HSE06 band edges of a bulk crystal in our DFT code, 2 runs (8 to 16 atoms): 15 to 16 s each on 16 vCPUs (AMD EPYC).", "r²SCAN+rVV10 relaxation of a slab in our DFT code, 5 runs (96 to 224 atoms): 90 to 1,625 s each on 16 vCPUs (AMD EPYC, Intel Xeon).", "r²SCAN+rVV10 single point of a slab in our DFT code, 5 runs (96 to 224 atoms): 68 to 878 s each on 16 vCPUs (AMD EPYC, Intel Xeon)."]}